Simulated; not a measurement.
{"property": "nucleation of a metal on a surface: a small cluster, flat against heaped", "metal": "Fe", "atoms": 6, "substrate": "bare GaAs(110)", "series": ["Fe clusters on bare GaAs(110), by the number of atoms", "Clusters of 6 atoms on bare GaAs(110), by the metal", "Clusters of 6 Fe atoms, by the substrate"], "slab": "The slab was cut from the bulk crystal, with 5 atomic layers and a bare, relaxed back. The lowest 2 are held. Its cell has 60 atoms.", "method": "Plane-wave PAW DFT, with a dipole correction, a 2×2 k-mesh shifted off Γ and 0.03 eV of Gaussian smearing, from which the energies are extrapolated to none. r²SCAN+rVV10 (cutoff 510 eV) chose the structures. PBEsol (420 eV) and rev-vdW-DF2 (420 eV) relaxed those again wherever they give a value, with no wider search. All are on r²SCAN+rVV10's lattice. HSE06+D3(BJ) (420 eV) gives single points on r²SCAN+rVV10's structures. In the DFT code each final energy had a search for lower electronic states with collinear spins, which doesn't try every magnetic order. There is no spin–orbit, zero-point or thermal term, and no vibrations were calculated. The free atom is in each method's lowest state, which needn't be the real atom's.", "search": "The learned potentials PET-MAD-S v1.6.0 and PET-OMat-S v1.0.0 (with D3) and a third one relaxed 594 random, grown and altered starts, some of them as deep as the lone adatom, and any that split or came within 4.3 Å of its periodic image was dropped. r²SCAN+rVV10 at 450 eV on a 1×1 k-mesh shifted off Γ began to relax 34 of their low structures, and went on with 8, of which 5 had the full settings. A potential also chose some of the relaxations' steps, but every structure here ends on DFT's own forces (at most 0.06 eV/Å, or 0.08 in the other relaxed methods).", "definitions": "A cluster is heaped if an atom sits on top of others, or stands over 1.2 Å above one and clearly further from the slab, so an upright one counts. Any other is called flat, and can be tilted, puckered or even three-dimensional. Either may be a saddle. One under which a bond of the slab has parted counts apart, as reacted. Reactions, alloying and defects weren't searched for. But for their difference, the energies are of the lower of flat and heaped, and a positive binding is a gain.", "known_errors": "This method missed our own marks against measurements. In r²SCAN+rVV10, dimers' binding on metals had a median error of 47% (0.09 eV; always guessing the measured median gives 34%), too strong in 6 of 14, with the right sign in 10 of 11 changes over 0.1 eV. Lone atoms' binding, nearly all on metals, had a median error of 26% (0.53 eV; always guessing the measured median gives 15%), too strong in 21 of 26, with the right sign in 48 of 62 changes over 0.1 eV. Whether the flat cluster of six is the lower gave the observed wetting in 50 of 59 pairs, and wrongly said 'wets' in 9 and 'does not wet' in 0, while guessing that metals alone are wetted gets 50. No nitride, silica or passivated face was among these. A search of twice the effort from another seed, on 25 random pairs of this sort, ended over 0.1 eV lower for 8 of 129 structures and as much higher for 1 (by at most 1.2 eV, or 11% of that one's binding against free atoms). It found 6 forms that the first hadn't, and missed 3. With a denser mesh (and a metal one layer thicker) or a wider sheet, the binding per atom of 12 clusters of four against free atoms moved by at most 0.09 eV (2%). Heaped less flat moved by at most 0.11 eV (10% of its mean size), but for one case whose new search missed the lowest heap, by 2.0 eV.", "doubts": ["Some of these results are doubtful; see the notes after them."], "note": "Its flat form's atoms differ in height by 1.5 Å, so that form isn't a level layer. Its heaped form reaches 1.0 Å deeper than the flat one, into the surface or a hollow of it, and so isn't a mound on top.", "energies_eV": {"heaped less flat, for the whole cluster (positive if flat is lower)": {"r²SCAN+rVV10": -1.23, "rev-vdW-DF2": -1.54, "HSE06+D3(BJ)": -0.24}, "binding per atom, against lone adatoms": {"r²SCAN+rVV10": 0.6, "HSE06+D3(BJ)": 0.57}, "binding of the last atom, against a lone adatom": {"r²SCAN+rVV10": 1.06}, "energy per atom over the bulk metal": {"r²SCAN+rVV10": 1.48, "PBEsol": 1.54, "rev-vdW-DF2": 1.47}, "binding per atom, against free atoms": {"r²SCAN+rVV10": 3.4, "PBEsol": 4.12, "rev-vdW-DF2": 3.56, "HSE06+D3(BJ)": 2.52}, "binding against two clusters, of 4 and 2 atoms": {"r²SCAN+rVV10": 0.79, "rev-vdW-DF2": 0.56, "HSE06+D3(BJ)": 0.94}, "binding against two clusters, of 3 and 3 atoms": {"r²SCAN+rVV10": 1.2, "PBEsol": -1.21, "rev-vdW-DF2": 1.18}}, "agreement_on_the_sign": {"heaped less flat, for the whole cluster (positive if flat is lower)": "all 3 methods agree", "binding per atom, against lone adatoms": "all 2 methods agree"}, "changes_of_form": ["In PBEsol the flat cluster reacted with the surface.", "Of the flat structures that r²SCAN+rVV10 followed, 3 became heaped and 3 reacted with the surface. So the one that is given may be barely stable, or a saddle.", "The methods' values for the flat cluster are of unlike magnetic states, whose atoms' moments sum to 19.2 μB in r²SCAN+rVV10, 0.0 μB in PBEsol, 18.5 μB in rev-vdW-DF2 and 19.6 μB in HSE06+D3(BJ)."], "reacted_over_the_lowest_intact_in_r²SCAN+rVV10_eV": -2.07, "structures_in_r²SCAN+rVV10": {"surface_cell_ang": [[11.98, 0.0], [0.0, 11.3]], "flat": {"shape": "three-dimensional", "raised_atoms": 0, "distances_between_neighbours_ang": [2.28, 2.29, 2.3, 2.34, 2.42, 2.47, 2.47, 2.48], "each_atom's_nearest_in_the_slab_ang": ["As 2.49, Ga 2.55", "As 2.47, Ga 2.51, Ga 2.67", "Ga 2.53, As 2.54, As 2.63", "As 2.57", "Ga 2.53, As 2.69", "As 2.59, Ga 2.60"], "heights_over_the_clean_slab's_highest_atom_but_H_ang": [0.94, 1.39, 0.63, 2.17, 0.86, 1.9], "largest_move_of_a_slab_atom_but_H_ang": 0.97, "bader_charge_e": 1.61, "atoms'_Hirshfeld_moments_muB": [3.3, 2.9, 3.2, 3.4, 3.2, 3.2], "moment_of_the_cell_muB": 20.0, "highest_filled_and_lowest_empty_level_on_the_mesh_from_the_vacuum_eV": [-4.36, -3.83], "binding_within_the_cluster_lifted_off_and_frozen_eV": 10.87, "binding_of_that_frozen_cluster_to_the_slab_eV": 8.31, "distance_to_its_periodic_image_ang": 6.3, "atoms_from_its_middle_ang": ["Fe 1.94 -2.48 -0.38", "Fe 0.69 -0.39 0.07", "Fe -1.14 2.69 -0.68", "Fe 0.37 1.93 0.86", "Fe -0.40 -2.35 -0.46", "Fe -1.46 0.60 0.59"], "nearest_slab_atoms_ang": ["As 0.97 1.42 -1.58", "As 0.92 -4.49 -1.43", "Ga -0.96 -0.29 -1.81", "Ga -1.10 5.17 -1.21", "As -3.00 1.12 -1.42", "Ga 2.95 -0.34 -1.35", "As -1.03 4.04 -3.51", "As -2.87 -4.33 -1.24", "As -1.01 -1.78 -3.68", "Ga -2.97 2.56 -3.51", "As 2.94 -1.67 -3.49", "Ga 1.01 -3.18 -3.57"]}, "heaped": {"shape": "three-dimensional", "raised_atoms": 3, "distances_between_neighbours_ang": [2.33, 2.37, 2.38, 2.39, 2.39, 2.42, 2.42, 2.42, 2.46, 2.46, 2.48, 2.72], "each_atom's_nearest_in_the_slab_ang": ["Ga 2.57, Ga 2.63, As 2.72, Ga 2.75, As 2.78, As 2.82", "As 2.62, Ga 2.64, As 2.72, As 2.80", "As 2.53, Ga 2.58", "As 2.43", "Ga 2.48, As 2.60", "Ga 2.49"], "heights_over_the_clean_slab's_highest_atom_but_H_ang": [-0.33, 0.3, 0.62, 1.67, 1.65, 1.83], "largest_move_of_a_slab_atom_but_H_ang": 1.34, "bader_charge_e": 1.43, "atoms'_Hirshfeld_moments_muB": [2.7, 2.9, 3.0, 3.0, 3.1, 3.2], "moment_of_the_cell_muB": 18.0, "highest_filled_and_lowest_empty_level_on_the_mesh_from_the_vacuum_eV": [-4.22, -3.76], "binding_within_the_cluster_lifted_off_and_frozen_eV": 13.7, "binding_of_that_frozen_cluster_to_the_slab_eV": 6.71, "distance_to_its_periodic_image_ang": 7.8, "atoms_from_its_middle_ang": ["Fe 0.11 0.24 -1.29", "Fe -1.95 -0.79 -0.66", "Fe 2.24 -0.56 -0.34", "Fe 0.03 -1.02 0.71", "Fe 0.98 1.24 0.70", "Fe -1.41 0.88 0.87"], "nearest_slab_atoms_ang": ["As 0.04 -2.57 -1.16", "Ga 2.22 1.81 -1.37", "Ga -2.18 1.75 -1.33", "As 3.77 -2.46 -0.98", "Ga -0.03 -1.30 -3.34", "As -0.04 3.00 -0.92", "As -4.01 -2.38 -0.94", "As 1.98 0.20 -3.26", "As -2.03 0.19 -3.28", "Ga -2.10 -3.65 -1.64", "Ga -4.05 -1.22 -3.18", "Ga 3.93 -1.30 -3.14"]}, "reacted": {"shape": "three-dimensional", "distances_between_neighbours_ang": [2.32, 2.34, 2.38, 2.43, 2.43, 2.45, 2.45, 2.52, 2.67, 2.69, 2.83], "each_atom's_nearest_in_the_slab_ang": ["Ga 2.38, Ga 2.38, As 2.47, Ga 2.47", "As 2.43, Ga 2.52", "As 2.41, As 2.57, As 2.59, Ga 2.65", "Ga 2.50, As 2.53, Ga 2.56, As 2.70, Ga 2.74, As 2.80", "As 2.37, As 2.41, Ga 2.60, Ga 2.64, Ga 2.69", "As 2.39, As 2.39, Ga 2.50"], "heights_over_the_clean_slab's_highest_atom_but_H_ang": [0.31, 1.53, 0.07, -0.61, -0.45, 1.4], "slab_bonds_parted": {"As–Ga": 3}, "largest_move_of_a_slab_atom_but_H_ang": 2.83, "bader_charge_e": 1.76, "atoms'_Hirshfeld_moments_muB": [2.6, 3.3, 3.0, 2.7, 2.6, 3.1], "moment_of_the_cell_muB": 18.0, "highest_filled_and_lowest_empty_level_on_the_mesh_from_the_vacuum_eV": [-4.71, -4.38], "distance_to_its_periodic_image_ang": 7.9, "atoms_from_its_middle_ang": ["Fe -0.14 -1.73 -0.07", "Fe 1.18 0.26 1.16", "Fe -2.11 -0.32 -0.30", "Fe -0.05 0.77 -0.99", "Fe 1.87 -0.74 -0.82", "Fe -0.74 1.77 1.02"], "nearest_slab_atoms_ang": ["As 3.74 -2.10 -0.28", "Ga -1.86 -3.20 -0.82", "Ga 1.47 -3.34 -0.76", "As -0.12 3.53 -0.47", "As -1.04 -0.46 1.85", "As 1.81 0.78 -2.69", "Ga -0.18 -1.23 -2.48", "Ga -2.35 2.26 -0.83", "Ga 2.09 2.03 -0.38", "As -4.08 -1.98 -0.37", "As -2.12 0.60 -2.72", "Ga 3.81 -0.81 -2.55", "Ga -4.16 -0.79 -2.57"]}}, "states_in_HSE06+D3(BJ)": {"flat": {"moment_of_the_cell_muB": 20.0, "highest_filled_and_lowest_empty_level_on_the_mesh_from_the_vacuum_eV": [-4.6, -3.24]}, "heaped": {"moment_of_the_cell_muB": 18.0, "highest_filled_and_lowest_empty_level_on_the_mesh_from_the_vacuum_eV": [-4.34, -3.56]}, "clean slab": {"band_edges_from_the_vacuum_on_a_2x2_mesh_through_Gamma_eV": [-5.33, -4.0]}, "D3's_part_of_heaped_less_flat_which_can_jump_with_coordination_eV": 0.18}, "lone_adatom": {"binding_against_the_free_atom_eV": {"r²SCAN+rVV10": 2.8, "HSE06+D3(BJ)": 1.96}, "in_r²SCAN+rVV10": {"each_atom's_nearest_in_the_slab_ang": ["Ga 2.48, Ga 2.48, Ga 2.56, As 2.64, As 2.75, As 2.76"], "heights_over_the_clean_slab's_highest_atom_but_H_ang": [-0.44], "largest_move_of_a_slab_atom_but_H_ang": 0.39, "bader_charge_e": 0.47, "atoms'_Hirshfeld_moments_muB": [2.7], "moment_of_the_cell_muB": 2.0, "highest_filled_and_lowest_empty_level_on_the_mesh_from_the_vacuum_eV": [-4.77, -3.82]}}, "free_atom's_unpaired_electrons": {"r²SCAN+rVV10": 4.0, "PBEsol": 4.0, "rev-vdW-DF2": 4.0, "HSE06+D3(BJ)": 4.0}, "bulk_metal_cohesive_energy_eV": {"r²SCAN+rVV10": 4.88, "PBEsol": 5.66, "rev-vdW-DF2": 5.03}, "clean_slab_in_r²SCAN+rVV10": {"band_edges_from_the_vacuum_on_a_2x2_mesh_through_Gamma_eV": [-5.17, -4.16]}, "other_runs": "Those of the lone adatom, the clean slab and the other references are in this pair's record of two atoms, and each smaller cluster's in its own.", "notes_on_the_results": {"doubts": ["The lowest cluster of 2 lies at another depth than this size's, by over 1.5 Å. So a binding that counts from such a one includes a change of place, and can be large and of either sign.", "With 5 and 6 Fe a learned potential gave a lower structure that came too near its periodic image, such as an endless chain, so a larger cell may hold a lower and longer shape.", "With 2, 3, 4, 5 and 6 Fe a reacted structure lies lower in r²SCAN+rVV10, so the intact ones that the energies use are only metastable.", "The program questioned the state or energy of the flat cluster in HSE06+D3(BJ) (lost_charge_order) and the heaped cluster in HSE06+D3(BJ) (dispersion_reference_change)."]}, "run_times": ["relaxations with a learned potential, and not DFT, 5 runs (66 atoms): 1 to 38 s each on one shared H100.", "search for a cluster's structures on the learned potential PET-MAD-S v1.6.0 (66 atoms): 707 s on 8 vCPUs (AMD EPYC).", "search for a cluster's structures on the learned potential PET-OMat-S v1.0.0 (66 atoms): 607 s on 8 vCPUs (AMD EPYC).", "r²SCAN+rVV10 points of a first look at a cluster, in the DFT code, 11 runs (66 atoms): 12 to 24 s each on one H100.", "r²SCAN+rVV10 points of a first look at a cluster (first steps chosen on PET-MAD-S v1.6.0, corrected to them), in the DFT code, 12 runs (66 atoms): 20 to 33 s each on one H100.", "r²SCAN+rVV10 points of a first look at a cluster (first steps chosen on PET-OMat-S v1.0.0, corrected to them), in the DFT code, 10 runs (66 atoms): 18 to 26 s each on one H100.", "r²SCAN+rVV10 points that relax a cluster, in the DFT code, 4 runs (66 atoms): 12 to 20 s each on one H100.", "r²SCAN+rVV10 points that relax a cluster (first steps chosen on PET-OMat-S v1.0.0, corrected to them), in the DFT code, 3 runs (66 atoms): 26 to 46 s each on one H100.", "r²SCAN+rVV10 points that relax a cluster (first steps chosen on PET-MAD-S v1.6.0, corrected to them), in the DFT code (66 atoms): 69 s on one H100.", "r²SCAN+rVV10 points that relax a cluster, with the search for lower states, in the DFT code, 7 runs (66 atoms): 56 to 107 s each on one H100.", "r²SCAN+rVV10 points that relax a cluster, with the search for lower states (first steps chosen on PET-OMat-S v1.0.0, corrected to them), in the DFT code (66 atoms): 97 s on one H100.", "search for a cluster's structures at the lone adatom's depth, on the learned potential PET-MAD-S v1.6.0, 2 runs (66 atoms): 88 to 114 s each on 16 vCPUs (AMD EPYC, Intel Xeon).", "search for a cluster's structures at the lone adatom's depth, on the learned potential PET-OMat-S v1.0.0, 2 runs (66 atoms): 97 to 125 s each on 16 vCPUs (AMD EPYC).", "PBEsol points that relax a cluster, with the search for lower states, in the DFT code, 3 runs (66 atoms): 34 to 87 s each on one H100.", "rev-vdW-DF2 points that relax a cluster, with the search for lower states, in the DFT code, 2 runs (66 atoms): 41 to 43 s each on one H100.", "HSE06+D3(BJ) single point of a cluster on its slab, with the search for lower states, in the DFT code, 2 runs (66 atoms): 269 to 297 s each on one H100.", "r²SCAN+rVV10 single points of a cluster lifted off its slab, with the search for lower states, in the DFT code, 2 runs (6 atoms): 28 to 33 s each on one H100."]}